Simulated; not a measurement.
{"property": "local vibrational modes of a defect", "host": "crystalline InGaZnO₄, with Ga and Zn ordered in rows", "formula": "InGaZnO4", "defect": "Al on a site of Ga", "symbol": "Al_Ga", "charge": "0", "space_group_of_the_host": "P2/m", "series": ["Local modes of an atom on a site of Ga in crystalline InGaZnO₄, with Ga and Zn ordered in rows", "Local modes of Al_Ga in crystalline InGaZnO₄, with Ga and Zn ordered in rows, by charge", "Local modes of Al_Ga(0) across hosts"], "method": "Every value is calculated by DFT, and not measured, in the plane-wave PAW program VASP 6.6.1, and is in the meta-GGA r²SCAN unless it's under another method's name. The cell has 84 sites, on the lattice of r²SCAN in our DFT code, with one mean-value k-point, a cutoff of 500 eV and the PAW files Al, Ga_d_GW, In_d, O_GW_new and Zn_GW. Each run began with a rough one in PBEsol. The form and spin that it starts from were the lowest at this charge in HSE06, in a search of many sites, shapes and spins in our DFT code, on an earlier build, in which this charge is stable for some Fermi levels. That leaves out states whose carrier spreads into the host's bands. Such a search misses a lower form in about 4% of cases. r²SCAN relaxed that start, and moved the light atom (Al#1) by ±0.02 Å along three axes. The other force constants began as the perfect supercell's in r²SCAN, with guessed springs for new bonds. Those that a local mode needs were then calculated, by further moves along it, until at least 95% of it lay along calculated moves. That analysis is by our own code. To compare methods, the screened hybrid HSE06 and the GGAs PBEsol and RPBE were each set to relax the defect in that cell, and to move it there along the highest of those modes, up to three (only the highest of a degenerate set), allowing for a small change in their shape. All keep that one lattice. Each method's own would change its values. There is no dispersion term, spin–orbit coupling, temperature or zero-point expansion of the lattice.", "lab_check": "For modes of heavier atoms, r²SCAN passed a check against 45 measured lines in semiconductors, with none in an oxide. It found no mode for one. Its harmonic values of the rest were 2.0% off on average and 9% at worst, and its changes between defects in one host were 8% off, with the right sign in 269 of the 270 that were over 3%. HSE06 was about 2% off, and PBEsol and RPBE 3 to 4% too low. Over both H and heavier atoms, 45 isotope shifts were 4.6% off. Most of the measured lines were read in abstracts, reviews and tables, and no mode in a gap of the host's bands was among them.", "known_error": "In 95 defects in oxides, nitrides and other crystals with wide gaps, a cell of about twice this size changed local modes by 0.5% on average and 2.6% at most, but for one that relaxed otherwise. A 2×2×2 k-mesh changed those of about 120 defects by 0.2% on average and 3% at most. Harder PAW files at 950 eV changed 115 defects' modes by 0.5% on average and 7% at most. Moving every atom changed three defects' by at most 0.2%. A mode near a band's edge can count as local in one cell and not in another, and one can be missed if it's weakly localised, above all in a gap, or if it lies mostly on a displaced neighbour. Under 1,000 cm⁻¹ HSE06's values, which come from its forces, are now and then rough. ", "definitions": "A local mode here lies outside the perfect crystal's phonon bands (over 1% above their top, or in a gap and 2.5% clear of them), and has at least 30% of its kinetic energy on the light atoms and their neighbours. The defect's other atoms may have modes of their own, which are given apart, and only where they were calculated and lie over 2% above the bands. The point group is that of the atoms within about 3 Å of the defect, to 0.05 Å. Modes that it makes degenerate are given as one, at their mean, since the cell's shape and its k-points can split them, and can lower the point group too. Wavenumbers are harmonic unless they're called anharmonic, and are for each element's commonest isotope. Whether a mode shows in infrared absorption or Raman scattering isn't calculated. A light atom's force constants and own wavenumbers are with every other atom held, along its three principal axes, and aren't lines of a spectrum. Its quartiles are those of the wavenumbers among which its kinetic energy along that axis is shared once all atoms move. Inside the host's bands these are rough, since they rest mostly on the perfect crystal's force constants, and are no sharp lines. A small v is a vacancy.", "structure_in_r²SCAN": {"shape": "One Al lies on a 5-fold site of Ga, with 5 O at 1.80 to 2.08 Å.", "point_group": "Cs", "atoms_Å": {"Al#1": "0.000 0.000 0.000", "O#2": "1.544 0.894 -0.253", "O#3": "0.040 -1.815 -0.167", "O#4": "-1.554 0.938 -0.168", "O#5": "-0.004 -0.002 1.889", "O#6": "0.010 0.007 -2.083"}, "largest_force_left_eV/Å": 0.006}, "electrons_in_r²SCAN": {"net_spin_μB": 0, "least_gap_within_one_spin_at_the_k_point_eV": 2.92, "energies_of_other_net_spins_above_it_unrelaxed_eV": {"2 μB": 2.91}}, "top_of_the_host's_phonon_bands_in_r²SCAN": "697 cm⁻¹, from the force constants of a perfect cell of 168 sites. Those lack the long-range field of the longest longitudinal optical waves, which may lie higher, or in a gap. Without that field a gap among the optical bands can also close, and a mode in it then isn't listed.", "local_modes": [{"r²SCAN_wavenumber_cm⁻¹": 714, "degeneracy": 1, "lies": "2% above the host's phonon bands, but so near them that the longest longitudinal optical waves, which the cell lacks, may reach it", "motion": "It mainly stretches O#2–Al#1.", "shares_of_its_kinetic_energy": {"O#2": 0.41, "Al#1": 0.25}, "moves_for_a_longest_of_1": {"Al#1": "-0.52 -0.30 0.03", "O#2": "0.86 0.51 -0.05", "O#3": "0.07 0.18 0.02", "O#4": "0.19 -0.02 0.02", "O#5": "0.05 0.03 0.08", "O#6": "0.12 0.07 -0.10"}, "changes_of_bonds_with_those_moves": {"Al#1–O#2": 1.6, "Al#1–O#4": -0.46, "Al#1–O#3": -0.46, "Al#1–O#6": 0.13}, "isotopes_in_r²SCAN": [{"change": "¹⁸O in place of ¹⁶O at O#2", "no_value": "It then mixes with other modes, or no longer counts as local."}], "by_method_cm⁻¹": {"r²SCAN": 714, "HSE06": 716, "PBEsol": 687, "RPBE": 713}, "methods'_range_as_%_of_their_mean": 4.1}], "light_atoms_in_r²SCAN": [{"atom": "Al#1", "neighbours_Å": {"O#2": 1.802, "O#4": 1.823, "O#3": 1.823, "O#5": 1.889, "O#6": 2.083}, "principal_axes": [{"axis": "0.86 0.51 -0.06", "force_constant_eV/Å²": 25.5, "own_wavenumber_cm⁻¹": 507, "quartiles_cm⁻¹": [330, 410, 680]}, {"axis": "-0.51 0.86 0.00", "force_constant_eV/Å²": 24.4, "own_wavenumber_cm⁻¹": 495, "quartiles_cm⁻¹": [360, 420, 640]}, {"axis": "0.06 0.03 1.00", "force_constant_eV/Å²": 12.3, "own_wavenumber_cm⁻¹": 351, "quartiles_cm⁻¹": [230, 320, 410]}]}], "bonds_by_method_Å": {"mean from Al#1 to O#2, O#4 and O#3": {"r²SCAN": 1.816, "HSE06": 1.818, "PBEsol": 1.827, "RPBE": 1.815}}, "host_crystal": {"primitive_cell_Å": ["6.6346 0.0248 0.0275", "-1.6479 2.8543 0.0000", "1.6985 0.9806 8.6074"], "supercell_matrices": {"84 sites": [[1, 2, -1], [0, -2, -1], [-1, 2, 0]]}}, "run_times": ["r²SCAN relaxation, force constants and local modes, in VASP, in the small cell (84 atoms): 4,622 s on 16 vCPUs (AMD EPYC).", "HSE06 relaxation and displacements, in VASP, in the small cell (84 atoms): 2,067 s on 32 vCPUs (AMD EPYC).", "PBEsol relaxation and displacements, in VASP, in the small cell (84 atoms): 689 s on 16 vCPUs (AMD EPYC).", "RPBE relaxation and displacements, in VASP, in the small cell (84 atoms): 408 s on 16 vCPUs (AMD EPYC).", "r²SCAN single point at another spin, in VASP, in the small cell (84 atoms): 645 s on 16 vCPUs (AMD EPYC)."]}